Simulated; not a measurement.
{"formula": "SrLa2B18", "space_group": "P4/mmm", "property": "orbital make-up of the electronic states", "method": {"name": "r²SCAN, with Löwdin's projections of the states", "program": "our DFT code", "known_error": "In our tests on 61 crystals, our DFT code and VASP agreed within 0.05 eV on a centre and 1 point on a share nine times in ten, but another choice of orbitals often changes a share by 10 to 60% of itself, and typically moves a centre by 0.1 eV, or by 0.3 for an early metal's d and 0.7 for a metal's p."}, "notes": ["Our DFT code projects the states on free atoms' orbitals, made orthogonal by Löwdin's method, and our own script averages over energy, so counts and shares are approximate.", "A shell's centre is the mean energy of the middle 80% of its filled states, over all its element's atoms, and its marks are the means around their 10% and 90% points. Its count includes its share of the bonds, so a formally empty shell has one too.", "Energies are from the Fermi level, and states are counted down to −12 eV, or −17 for La 5d and B 2p. A shell may have gaps between its marks, so its centre is a mean and needn't be a level. Weight in a distant band can pull a mark far out, and the centre too.", "Densities of states are of both spins, and are converged to about 5%, except beside narrow peaks and in dips. Those at the Fermi level are averaged over about 0.1 eV, so beside a steep edge they take in its tail.", "The rest of the states lies in shells that aren't named, such as most elements' outer s, or in no orbital, as between the atoms. Most metals' empty p shells aren't projected on, so their neighbours' counts and shares take in part of that weight.", "The empty d shell of Sr is projected on for the shares, and not for the counts.", "The d shells of Sr and La are wide enough to take in part of the neighbours' states, so their weight in the filled states and at the Fermi level can be too high.", "The f shell of La is empty in the free atom, so its count is mixed in from other states, and its weight in the filled states and at the Fermi level depends much on the projection."], "structure": {"cell": {"a": 4.161, "c": 12.492}, "sites": [["Sr", "1a", 0, 0, 0], ["La", "2g", 0, 0, 0.3351], ["B", "2h", 0.5, 0.5, 0.0676], ["B", "2h", 0.5, 0.5, 0.2668], ["B", "2h", 0.5, 0.5, 0.4002], ["B", "4o", 0.2003, 0.5, 0.5], ["B", "8t", 0.2014, 0.5, 0.1674]], "relaxed_in": "r²SCAN", "starting_structure": "a guess, made by putting other elements into another crystal's structure, and relaxing or resizing it with learned potentials"}, "values": {"filled_shells": {"La 5d": {"electrons_per_atom": 1.6, "centre_eV": -4.74, "lower_mark_eV": -10.0, "upper_mark_eV": -0.6}, "La 4f": {"electrons_per_atom": 0.2, "centre_eV": -2.76, "lower_mark_eV": -6.7, "upper_mark_eV": -0.2}, "B 2p": {"electrons_per_atom": 2.4, "centre_eV": -5.56, "lower_mark_eV": -11.6, "upper_mark_eV": -2.6}}, "states_at_the_fermi_level_per_eV_per_atom": 0.094, "mean_states_per_eV_per_atom_in_ranges_from_the_fermi_level": {"−1.5 to 0 eV": 0.06, "−0.3 to 0 eV": 0.085, "0 to 0.3 eV": 0.11, "0 to 1.5 eV": 0.21}, "shares_at_the_fermi_level_percent": {"B 2p": 47, "La 5d": 30, "La 4f": 14, "Sr 4d": 6, "the rest": 3}, "states_at_the_fermi_level_per_eV_per_atom_of_its_element": {"Sr 4d": 0.13, "La 5d": 0.29, "La 4f": 0.14, "B 2p": 0.052}}, "ground_state": {"method": "r²SCAN", "program": "our DFT code", "energy_above_hull_meV_per_atom": 0, "magnetic_order": "none"}, "notes_on_the_results": {"notes": ["Within 1.5 eV of the Fermi level the density of states, per eV and atom and averaged over about 0.1 eV, is highest (0.48) at the upper end of that range. Within 1.5 eV of the Fermi level it is lowest (0.040) at −1.20 eV."]}, "run_times": {"this_property": ["Our DFT code, r²SCAN single point with density of states, 2 runs (21 atoms, 243 k-points, 1,536-point k-mesh for the density of states): 20 to 22 s each on 16 vCPUs (AMD EPYC).", "Of these, the runs added for the analysis of the shells (methods run: r²SCAN) used 5.9 vCPU-minutes.", "Of these, the runs added for the analysis of the Fermi level (methods run: r²SCAN) used 5.3 vCPU-minutes.", "A calculation may also rest on runs that weren't added for it."]}}